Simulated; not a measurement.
{"formula": "Ra2BiNbO6", "space_group": "R-3", "property": "band gap", "method": {"name": "HSE06, without phonons or spin–orbit coupling, but for the values that name the coupling", "program": "dft", "known_error": "In our tests on 25 oxides of early transition metals to which it gave 2 to 4 eV, HSE06 missed the measured gap, mostly an edge of absorption, by 0.4 eV on average, and was usually too wide."}, "notes": ["The change that spin–orbit coupling makes to the gap is from HSE06 made self-consistent with it.", "Coordinates of k are in the reciprocal axes of the conventional cell.", "The remaining notes are on the crystal's structure and ground state.", "Nearly all the compounds of Ra from which the hull is built are copies of like elements' compounds, so a missing competing phase is likelier than usual."], "values": {"band_gap_eV": 3.36, "gap_type": "direct", "valence_top_at": "zone-boundary point k = (0.5, 0, 0.5)", "conduction_bottom_at": "zone-boundary point k = (0.5, 0, 0.5)", "least_direct_gap_eV": 3.36, "band_gap_with_spin_orbit_eV": 2.84, "least_direct_gap_with_spin_orbit_eV": 2.84}, "structure": {"cell": {"a": 6.139, "c": 15.001}, "sites": [["Ra", "6c", 0, 0, 0.2501], ["Bi", "3a", 0, 0, 0], ["Nb", "3b", 0, 0, 0.5], ["O", "18f", 0.027, 0.4927, 0.2435]], "relaxed_in": "r²SCAN", "starting_structure": "a guess, made by putting other elements into another crystal's structure, with its cell estimated from like compounds, by learned potentials and a fit to DFT's volumes"}, "ground_state": {"method": "r²SCAN", "program": "dft", "energy_above_hull_meV_per_atom": 0, "band_gap_eV": 2.61, "band_gap_with_spin_orbit_eV": 2.18, "magnetic_order": "none"}, "notes_on_the_results": {"notes": ["The valence bands are as high at the zone-boundary point k = (0, 0, 1.5), to within 0.01 eV."]}, "run_times": {"this_property": ["HSE06 single point with band energies, 2 runs (10 atoms): 12 s (3×3×3 k-mesh, bands at 2 k-points) and 25 s (4×4×4 k-mesh, bands at 1 k-point) on 16 vCPUs (Intel Xeon).", "HSE06+SOC single point with band energies (10 atoms, 3×3×3 k-mesh, bands at 2 k-points): 6.7 min on 32 vCPUs (Intel Xeon).", "Together these used 3.8 vCPU-hours."]}}